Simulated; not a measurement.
{"material": "Fm-3m VN(100) on P6₃/mmc WSe₂(0001)", "family": "metals on semiconductors and insulators", "design": {"substrate": "WSe2", "film": "VN", "fit": 1}, "method": "One abrupt interface between two stoichiometric slabs in vacuum, at 0 K, with the film strained to the substrate. Indices are on the axes of each space group's standard setting. Each crystal was relaxed beforehand in r²SCAN+rVV10 in VASP. The learned potential PET-MAD ranked its faces and endings, and with D3 chose the arrangement, and but for magnetic metals and some other magnets set the film's thinning and inner displacements and each slab's far face, which DFT holds as they are. r²SCAN+rVV10 in our DFT code (PAW, 480 eV, dipole correction) relaxed up to 6 Å on each side of the interface, and the same atoms of each slab alone, for up to three pairs of endings. The values are those of the pair with the highest work of separation less the cost of its two cuts, which is the potential's less what the bare slabs gain in DFT. Band edges are those of the unstrained bulk crystals in HSE06, plus any spin–orbit shift from r²SCAN in VASP, lined up by the atoms' potentials in each slab's middle, and followed to the interface along any field there.", "check_against_measurements": {"summary": "The barriers were compared with published measurements on 249 pairs, whatever face was measured and with a pair's two barriers related by its measured gap, and were 0.45 eV off for electrons and 0.53 for holes (root mean square), with the largest misses on wide gaps. Their differences between two substrates under one metal beat predicting none, though for electrons only narrowly without the gaps of over 5 eV, but those between two metals on one substrate didn't: they were 0.44 eV off against 0.38, though 70% of those measured at 0.2 eV or more had the right sign. The works were compared with those of 62 pairs, mostly from liquid drops on ceramics or glass and then raised by 28% (the median by which the solid metals' calculated surface energies exceed their liquids' measured surface tensions), and were 0.76 J/m² too high on average, most of all on nitrides, SiC and diamond, and their differences were worse than predicting none (1.04 against 0.54 J/m²). The dipole is unchecked. Where two metals' barriers were calculated to differ by 0.65 eV or more, the measured difference was typically a third of that, so a ranking of metals is the calculation's, and may not hold in real contacts. The 25 electron barriers that were calculated at 0.6 eV or less, with 1.5 eV or more for holes, were 0.5 eV too low on average. About a fifth of the library was added after this comparison: most of its magnets, ordered alloys and semimetals, every crystal of over 24 atoms, and those with Pr, Nd or a noble gas. Eleven electron barriers with those metals, seven of them Cr's, were then 0.77 eV off, or 0.43 without Cr on BN, which was 2.2 eV too low. Three more were stopped unfinished.", "properties": {"electron barrier": {"bar": "missed, with an error in a change of substrate of 0.63 eV, against a bar of 0.40 and 1.31 for predicting no change", "least_change_taken_as_resolved": "0.65 eV"}, "hole barrier": {"bar": "missed, with an error in a change of substrate of 0.80 eV, against a bar of 0.40 and 1.71 for predicting no change", "least_change_taken_as_resolved": "0.8 eV"}}, "failed": {"a barrier's change between two metals on one substrate": "an error of 0.44 eV, against a bar of 0.40 and 0.38 for predicting no change", "work of separation": "an error in a change of 1.04 J/m², against a bar of 0.45 and 0.54 for predicting no change"}}, "known_limit": "Against measurements of liquid metals on crystals with a gap, this method's works of separation did worse than predicting no change. They are those of ideal, clean faces, and can be many times the measured ones, above all on diamond, SiC and nitrides.", "warnings": ["VN is taken to have no magnetic order, and so has no spin here, whether or not r²SCAN would give it a moment.", "Nothing tests how far the two crystals would react in time, or whether this interface could be grown. Other faces, endings or oxygen contents can give very different values."], "caution": "Some of these results are doubtful; see the notes after them.", "substrate": {"formula": "WSe2", "space_group": "P6_3/mmc", "lattice_lengths_A": [3.299, 3.299, 13.083], "face": "(0001)", "cells_in_the_ending": 1, "outer_planes_before_relaxing": "Se, W at 1.7 Å", "on_the_relaxed_bare_face": "each element's outermost atom lies at a depth of 0.0 Å for Se and 1.7 Å for W", "hse06_gap_eV": 1.42, "r2scan_rvv10_gap_without_spin_orbit_coupling_eV": 1.12, "spin_orbit_coupling_included": true, "bare_ionisation_energy_eV": 5.12, "bare_electron_affinity_eV": 3.7}, "film": {"formula": "VN", "space_group": "Fm-3m", "lattice_lengths_A": [4.099, 4.099, 4.099], "face": "(100)", "cells_in_the_ending": 1, "outer_planes_before_relaxing": "VN, VN at 2.0 Å", "on_the_relaxed_bare_face": "each element's outermost atom lies at a depth of 0.0 Å for N and 0.3 Å for V", "note": "The lattice lengths are the unstrained crystal's, and the bare levels the strained film's.", "bare_work_function_eV": 3.77}, "fit": "8 cells of VN(100) on 7 of WSe₂(0001), with [01-1] along [1-100], in 66.0 Å² and 180 atoms; the film is strained by −0.4% and −1.4% in the plane and +0.7% along its normal", "values": {"electron_barrier_eV": 0.29, "hole_barrier_eV": 1.12, "work_of_separation_J_per_m2": 0.59, "shortest_distance_across_A": 3.07, "interface_dipole_eV": -0.23}, "standard_errors": {}, "definitions": {"electron_barrier_eV": "The substrate's conduction edge less the Fermi level.", "hole_barrier_eV": "The Fermi level less the substrate's valence edge.", "work_of_separation_J_per_m2": "The energy to part the interface into two relaxed slabs, with the film still strained.", "shortest_distance_across_A": "The shortest distance between an atom of the substrate and one of the film.", "interface_dipole_eV": "How far joining raises the film's levels against the substrate's, from where a common vacuum level puts them."}, "search": ["the learned potential PET-MAD, with D3's dispersion, relaxed 32 placings, and has a work of separation of 0.94 J/m² for this one", "WSe₂ ends, before relaxing and in one cell of its face, in Se, W at 1.7 Å", "VN ends, before relaxing and in one cell of its face, in VN, VN at 2.0 Å"], "other_endings": [], "bonding": "shortest distance across 3.07 Å (V–Se, the film's atom first); contacts within 1.17 times their covalent radii and 0.7 Å of both atoms' shortest: V–Se 6.1 per nm² at 3.07–3.14 Å", "structure": {"cell_A": [[0.0, 5.715, 0.0], [-11.548, -2.857, 0.0], [0.0, 0.0, 50.4]], "symbols": "Se W Se Se W Se Se W Se Se W Se Se W Se Se W Se Se W Se Se W Se Se W Se Se W Se Se W Se Se W Se Se W Se Se W Se Se W Se Se W Se Se W Se Se W Se Se W Se Se W Se Se W Se Se W Se Se W Se Se W Se Se W Se Se W Se Se W Se Se W Se V N V N V N V N V N V N V N V N V N V N V N V N V N V N V N V N V N V N V N V N V N V N V N V N V N V N V N V N V N V N V N V N V N V N V N V N V N V N V N V N V N V N V N V N V N V N V N V N", "substrate_atoms": 84, "positions_from_the_learned_potential_A": [[-8.24, 0.95, 7.05], [-9.89, 1.9, 8.71], [-8.24, 0.95, 10.37], [-9.9, 1.9, 13.69], [-8.25, 0.95, 15.35], [-9.9, 1.9, 17.02], [-8.25, 0.95, 20.23], [-9.9, 1.9, 21.89], [-8.25, 0.95, 23.56], [-9.9, 0.0, 26.75], [-8.26, -0.95, 28.43], [-9.91, -0.0, 30.09], [-4.94, 0.95, 7.05], [-6.59, 1.9, 8.71], [-4.95, 0.95, 10.37], [-6.6, 1.9, 13.69], [-4.95, 0.95, 15.35], [-6.6, 1.9, 17.02], [-4.95, 0.95, 20.23], [-6.6, 1.9, 21.89], [-4.95, 0.95, 23.56], [-6.6, -0.01, 26.76], [-4.96, -0.96, 28.43], [-6.63, -0.01, 30.09], [-6.59, 3.8, 7.05], [-8.24, -0.96, 8.71], [-6.59, 3.8, 10.37], [-8.25, -0.95, 13.69], [-6.6, 3.81, 15.35], [-8.25, -0.95, 17.02], [-6.6, 3.81, 20.23], [-8.25, -0.95, 21.89], [-6.6, 3.81, 23.56], [-8.24, 2.85, 26.77], [-6.59, 1.9, 28.43], [-8.23, 2.86, 30.07], [-1.64, 0.95, 7.05], [-3.3, 1.9, 8.71], [-1.65, 0.95, 10.37], [-3.3, 1.9, 13.69], [-1.65, 0.95, 15.35], [-3.3, 1.9, 17.02], [-1.65, 0.95, 20.23], [-3.3, 1.9, 21.89], [-1.65, 0.95, 23.56], [-3.31, -0.01, 26.76], [-1.65, 4.76, 28.42], [-3.32, 0.0, 30.06], [-3.29, 3.8, 7.05], [-4.95, -0.96, 8.71], [-3.3, 3.8, 10.37], [-4.95, -0.95, 13.69], [-3.3, 3.81, 15.35], [-4.95, -0.95, 17.02], [-3.3, 3.81, 20.23], [-4.95, -0.95, 21.89], [-3.3, 3.81, 23.56], [-4.95, 2.85, 26.76], [-3.29, 1.91, 28.42], [-4.92, 2.85, 30.09], [-9.89, -1.91, 7.05], [-11.54, -0.96, 8.71], [-9.89, -1.91, 10.37], [-0.0, 1.9, 13.69], [-9.9, -1.9, 15.35], [-0.0, 1.9, 17.02], [-9.9, -1.9, 20.23], [-0.0, 1.9, 21.89], [-9.9, -1.9, 23.56], [-0.0, 5.71, 26.76], [-9.9, 1.9, 28.43], [-0.0, 0.01, 30.06], [-11.54, 0.95, 7.05], [-1.65, 4.76, 8.71], [-11.54, 0.95, 10.37], [-1.65, 4.76, 13.69], [-0.0, 3.81, 15.35], [-1.65, 4.76, 17.02], [-0.0, 3.81, 20.23], [-1.65, 4.76, 21.89], [-0.0, 3.81, 23.56], [-1.65, 2.86, 26.75], [-0.0, 1.91, 28.42], [-1.64, 2.86, 30.09], [-11.4, -1.47, 43.1], [-9.96, -0.04, 43.35], [-9.96, 2.81, 41.29], [-11.4, -1.47, 41.17], [-11.4, -1.47, 39.13], [-9.96, 2.82, 39.13], [-10.23, 2.88, 37.2], [-0.0, 1.46, 37.05], [-11.54, -1.3, 34.89], [-10.15, 2.86, 35.06], [-10.07, 2.81, 33.13], [-11.55, -1.43, 32.96], [-11.4, 1.39, 43.1], [-9.96, 2.82, 43.35], [-9.96, -0.04, 41.29], [-11.4, 1.39, 41.17], [-11.4, 1.39, 39.13], [-9.96, -0.04, 39.13], [-10.06, -0.06, 37.18], [-0.01, 4.24, 37.05], [-0.01, 4.18, 34.91], [-10.04, -0.03, 35.04], [-10.15, 0.07, 33.04], [-0.01, 4.32, 32.86], [-2.74, 1.39, 43.1], [-1.3, 2.82, 43.35], [-1.3, -0.04, 41.29], [-2.74, 1.39, 41.17], [-2.74, 1.39, 39.13], [-1.3, -0.04, 39.13], [-1.4, 0.06, 37.18], [-2.93, 1.37, 37.06], [-2.98, 1.32, 34.92], [-1.39, 0.0, 35.06], [-1.5, -0.05, 33.13], [-2.87, 1.42, 32.92], [-2.74, 4.25, 43.1], [-1.3, -0.04, 43.35], [-1.3, 2.81, 41.29], [-2.74, 4.24, 41.17], [-2.74, 4.25, 39.13], [-1.3, 2.82, 39.13], [-1.53, 2.77, 37.2], [-2.84, 4.26, 37.06], [-2.81, 4.29, 34.9], [-1.5, 2.8, 35.04], [-1.4, 2.93, 33.04], [-2.91, 4.24, 32.9], [-5.63, 1.39, 43.1], [-4.18, 2.82, 43.35], [-4.19, -0.04, 41.29], [-5.63, 1.39, 41.17], [-5.63, 1.39, 39.13], [-4.19, -0.04, 39.13], [-4.36, -0.18, 37.2], [-5.73, 1.36, 37.06], [-5.69, 1.3, 34.92], [-4.33, -0.12, 35.08], [-4.27, -0.01, 33.1], [-5.79, 1.38, 32.91], [-5.63, 4.25, 43.1], [-4.18, -0.04, 43.35], [-4.19, 2.81, 41.29], [-5.63, 4.24, 41.17], [-5.63, 4.25, 39.13], [-4.19, 2.82, 39.13], [-4.35, 2.89, 37.18], [-5.84, 4.24, 37.06], [-5.85, -1.45, 34.91], [-4.33, 2.83, 35.04], [-4.39, 2.72, 33.09], [-5.76, 4.22, 32.92], [-8.52, 1.39, 43.1], [-7.07, 2.82, 43.35], [-7.07, -0.04, 41.29], [-8.51, 1.39, 41.17], [-8.52, 1.39, 39.13], [-7.07, -0.04, 39.13], [-7.31, 0.03, 37.2], [-8.72, 1.43, 37.05], [-8.69, 1.47, 34.89], [-7.25, -0.01, 35.05], [-7.12, -0.07, 33.07], [-8.64, 1.4, 32.89], [-8.52, -1.47, 43.1], [-7.07, -0.04, 43.35], [-7.07, 2.81, 41.29], [-8.51, -1.47, 41.17], [-8.52, -1.47, 39.13], [-7.07, 2.82, 39.13], [-7.23, 2.7, 37.19], [-8.64, -1.5, 37.06], [-8.58, -1.54, 34.93], [-7.16, 2.76, 35.06], [-7.34, 2.88, 33.09], [-8.68, -1.42, 32.93]], "relaxed_positions_A": [[-8.24, 0.95, 7.05], [-9.89, 1.9, 8.71], [-8.24, 0.95, 10.37], [-9.9, 1.9, 13.69], [-8.25, 0.95, 15.35], [-9.9, 1.9, 17.02], [-8.25, 0.95, 20.23], [-9.9, 1.9, 21.89], [-8.25, 0.95, 23.56], [-9.88, -0.0, 26.9], [-8.24, -0.95, 28.57], [-9.89, -0.0, 30.24], [-4.94, 0.95, 7.05], [-6.59, 1.9, 8.71], [-4.95, 0.95, 10.37], [-6.6, 1.9, 13.69], [-4.95, 0.95, 15.35], [-6.6, 1.9, 17.02], [-4.95, 0.95, 20.23], [-6.6, 1.9, 21.89], [-4.95, 0.95, 23.56], [-6.59, -0.0, 26.9], [-4.94, -0.96, 28.57], [-6.6, -0.0, 30.24], [-6.59, 3.8, 7.05], [-8.24, -0.96, 8.71], [-6.59, 3.8, 10.37], [-8.25, -0.95, 13.69], [-6.6, 3.81, 15.35], [-8.25, -0.95, 17.02], [-6.6, 3.81, 20.23], [-8.25, -0.95, 21.89], [-6.6, 3.81, 23.56], [-8.22, 2.85, 26.91], [-6.57, 1.9, 28.57], [-8.21, 2.86, 30.24], [-1.64, 0.95, 7.05], [-3.3, 1.9, 8.71], [-1.65, 0.95, 10.37], [-3.3, 1.9, 13.69], [-1.65, 0.95, 15.35], [-3.3, 1.9, 17.02], [-1.65, 0.95, 20.23], [-3.3, 1.9, 21.89], [-1.65, 0.95, 23.56], [-3.29, -0.0, 26.91], [-1.64, 4.76, 28.57], [-3.3, 0.0, 30.23], [-3.29, 3.8, 7.05], [-4.95, -0.96, 8.71], [-3.3, 3.8, 10.37], [-4.95, -0.95, 13.69], [-3.3, 3.81, 15.35], [-4.95, -0.95, 17.02], [-3.3, 3.81, 20.23], [-4.95, -0.95, 21.89], [-3.3, 3.81, 23.56], [-4.93, 2.86, 26.9], [-3.28, 1.9, 28.57], [-4.91, 2.86, 30.24], [-9.89, -1.91, 7.05], [-11.54, -0.96, 8.71], [-9.89, -1.91, 10.37], [0.0, 1.9, 13.69], [-9.9, -1.9, 15.35], [0.0, 1.9, 17.02], [-9.9, -1.9, 20.23], [0.0, 1.9, 21.89], [-9.9, -1.9, 23.56], [0.02, 5.71, 26.9], [-9.87, 1.9, 28.57], [0.02, 0.0, 30.22], [-11.54, 0.95, 7.05], [-1.65, 4.76, 8.71], [-11.54, 0.95, 10.37], [-1.65, 4.76, 13.69], [0.0, 3.81, 15.35], [-1.65, 4.76, 17.02], [0.0, 3.81, 20.23], [-1.65, 4.76, 21.89], [0.0, 3.81, 23.56], [-1.63, 2.86, 26.9], [0.02, 1.91, 28.57], [-1.62, 2.86, 30.24], [-11.59, -1.44, 43.34], [-10.14, -0.01, 43.59], [-10.14, 2.84, 41.53], [-11.59, -1.44, 41.41], [-11.59, -1.44, 39.37], [-10.15, 2.85, 39.37], [-10.3, 2.95, 37.4], [-0.02, 1.55, 37.26], [-11.59, -1.23, 35.13], [-10.21, 2.9, 35.26], [-10.17, 2.85, 33.34], [-11.58, -1.44, 33.06], [-11.59, 1.42, 43.34], [-10.14, 2.85, 43.59], [-10.14, -0.01, 41.53], [-11.59, 1.42, 41.41], [-11.59, 1.42, 39.37], [-10.15, -0.01, 39.37], [-10.02, 0.06, 37.41], [-0.04, 4.27, 37.29], [-0.05, 4.19, 35.17], [-10.04, 0.02, 35.25], [-10.18, -0.03, 33.31], [-0.04, 4.3, 33.08], [-2.93, 1.42, 43.34], [-1.48, 2.85, 43.59], [-1.48, -0.01, 41.53], [-2.93, 1.42, 41.41], [-2.93, 1.42, 39.37], [-1.48, -0.01, 39.37], [-1.37, 0.08, 37.4], [-2.97, 1.38, 37.3], [-3.03, 1.33, 35.16], [-1.43, 0.04, 35.27], [-1.47, 0.04, 33.35], [-2.91, 1.47, 33.09], [-2.93, 4.28, 43.34], [-1.48, -0.01, 43.59], [-1.48, 2.84, 41.53], [-2.93, 4.27, 41.41], [-2.93, 4.28, 39.37], [-1.48, 2.85, 39.37], [-1.54, 2.78, 37.41], [-2.84, 4.28, 37.31], [-2.91, 4.36, 35.17], [-1.59, 2.86, 35.26], [-1.42, 2.85, 33.31], [-2.92, 4.3, 33.15], [-5.82, 1.42, 43.34], [-4.37, 2.85, 43.59], [-4.37, -0.01, 41.53], [-5.81, 1.42, 41.41], [-5.82, 1.42, 39.37], [-4.37, -0.01, 39.37], [-4.38, -0.21, 37.44], [-5.76, 1.38, 37.31], [-5.69, 1.33, 35.16], [-4.42, -0.11, 35.33], [-4.3, 0.07, 33.35], [-5.82, 1.45, 33.1], [-5.82, 4.28, 43.34], [-4.37, -0.01, 43.59], [-4.37, 2.84, 41.53], [-5.81, 4.27, 41.41], [-5.82, 4.28, 39.37], [-4.37, 2.85, 39.37], [-4.35, 2.93, 37.4], [-5.9, 4.25, 37.3], [-5.93, -1.49, 35.15], [-4.37, 2.86, 35.27], [-4.42, 2.83, 33.32], [-5.8, 4.3, 33.11], [-8.7, 1.42, 43.34], [-7.26, 2.85, 43.59], [-7.26, -0.01, 41.53], [-8.7, 1.42, 41.41], [-8.7, 1.42, 39.37], [-7.26, -0.01, 39.37], [-7.34, 0.06, 37.4], [-8.75, 1.5, 37.28], [-8.69, 1.57, 35.14], [-7.28, 0.02, 35.27], [-7.19, 0.02, 33.32], [-8.71, 1.43, 33.12], [-8.7, -1.44, 43.34], [-7.26, -0.01, 43.59], [-7.26, 2.84, 41.53], [-8.7, -1.44, 41.41], [-8.7, -1.44, 39.37], [-7.26, 2.85, 39.37], [-7.24, 2.7, 37.43], [-8.69, -1.46, 37.29], [-8.62, -1.51, 35.17], [-7.18, 2.78, 35.3], [-7.34, 2.91, 33.33], [-8.71, -1.4, 33.1]], "largest_force_eV_per_A": 0.07}, "notes_on_the_results": {"warnings": ["The joined cell has rearranged, moving an atom of W in WSe₂ by 1.9 Å, and another search could end elsewhere.", "Alone, the slab of WSe₂ has rearranged, moving an atom of Se by 1.9 Å, much as in the joined cell. Its bare levels are that slab's, and the work is measured against it."]}, "run_times": ["structure search with the learned potential PET-MAD and D3 (180 atoms): 342 s on 16 vCPUs (AMD EPYC).", "r²SCAN+rVV10 potentials and edges of a bulk crystal in our DFT code (6 atoms): 6 s on 16 vCPUs (AMD EPYC).", "HSE06 band edges of a bulk crystal in our DFT code (6 atoms): 15 s on 16 vCPUs (AMD EPYC).", "r²SCAN+rVV10 relaxation of a slab in our DFT code, 4 runs (84 to 180 atoms): 144 to 3,778 s each on 16 vCPUs (AMD EPYC).", "r²SCAN+rVV10 single point of a slab in our DFT code (180 atoms): 649 s on 60 vCPUs (Intel Xeon).", "r²SCAN+rVV10 single point of a slab in our DFT code, 2 runs (84 to 96 atoms): 148 to 197 s each on 16 vCPUs (AMD EPYC, Intel Xeon)."]}